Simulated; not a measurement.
{"reaction": "Pt(CH3)2(cod) + NH2 → Pt(cyclo[CH2CH2CHCHCH2CHCHCH])(CH3)2 + NH3", "what": "Abstraction in the gas: NH2 takes H from C.", "abbreviations": {"cod": "1,5-cyclooctadiene, C8H12"}, "about": "One reaction of two uncharged molecules in the gas. The first is a precursor for atomic layer or chemical vapour deposition, a fragment of one or the product of its earlier exchanges, and the other a co-reactant, etchant, by-product or radical that it may meet. Such reactions run where doses overlap, and are only analogues of those on a surface. The reaction was listed by rule, so the same pair may react faster in another way, and its molecules may never have been made. Each is taken as a monomer, though some, such as BH3 and many of Al's, dimerise. Formulas show which atoms are joined, and no multiple bonds.", "method": {"program": "PySCF 2.15.1, in Gaussian basis sets with density fitting. Elements beyond Kr have scalar-relativistic core potentials, and lighter ones no relativity.", "search": "The learned potential OrbMol-v2 searched each molecule's shapes, conformers and spins. It sought the path from random guesses with the bonds half made, and by drawing the free molecules together, and followed each saddle down on both sides. Isomers of one complex are taken to interconvert freely.", "structures": "The lowest few forms of each molecule and the lowest path's saddles were relaxed in ωB97X-D3(BJ), in def2-TZVP with def2-SVP on C and H. So were that path's intermediates, and the reactants' complex and the deepest one where the potential binds them by over 34 kJ/mol, in one whole spin. That functional also gave the harmonic vibrations (by finite differences), the dipoles, the Mayer bond orders and the Hirshfeld charges, whose free atoms are spherical, spin-restricted Hartree–Fock ones.", "energies": "Single points on those structures in def2-TZVPD, with no counterpoise correction. ωB97M-V is the main method, and each molecule has the spin that is lowest in it. Open shells are unrestricted, and so is a singlet saddle, pair's complex or molecule with a partly filled d shell, where ωB97X-D3(BJ) finds that lower. Those states were tested for stability only in that functional, from which the others start. The d⁰ molecules of Cr, Ru and Os were tested too, unless a doubt says otherwise, but are taken as open shells only where all four functionals prefer that by 8 kJ/mol or more, since exact exchange favours it. Other singlet molecules are restricted and untested. r²SCAN has no exact exchange, and usually puts barriers too low. Spin–orbit coupling is left out, but for the levels of free O, OH and halogen atoms, which are from separate first-order PBE0 runs in our DFT code.", "thermal_terms": "Ideal gases at 1 bar, of rigid rotors with unscaled harmonic vibrations, each in one conformer. The entropy of modes under about 100 cm⁻¹ is damped by Grimme's formula. All the methods share these terms.", "rates": "Transition-state theory from the free reactants over each saddle, with Eckart's tunnelling. That is in series with their meeting, as hard spheres 5 Å across, and with the products' parting, by detailed balance with such a meeting (or for a single product, with its falling apart at kT/h). They're forward rates, in the limit of high pressure, with any complex in a steady state. An error of 10 kJ/mol changes one eightfold at 300 °C. The shared entropies' error can be tenfold too, and isn't in the spread."}, "known_errors": ["Against measurements on small molecules, ωB97M-V missed three of our five marks. Its reaction enthalpies are off by 7 kJ/mol on average (8%) in 27 cases with no transition metal, which passed, and by 20 (24%) in 14 with one, which missed. Its 16 rates of abstraction are off threefold on average, which passed. Its 12 other rates are off twentyfold, and their changes between like cases by 106%, which missed. The worst are its only two of transition metals: Ti(NMe2)4 with NH3 is ten million times too slow, for no known reason, and Fe(CO)4 with H2, which changes spin, 20,000 times too fast. Its 20 activation energies are off by 7 kJ/mol (42%), which missed. In that order CCSD(T), which lacks that Ti case, is off by 6%, 16%, elevenfold, eightfold and 21%. Four more cases have no calculated rate. Nearly all the rates are of silanes and germanes, and none is of Mo, W, Ru, Rh or Ir, nor of an exchange between centres, a silylation, an addition to an oxo or a transfer of O.", "In 47 random cases with a rate, most of them small, a separate search from other random starts gave one over ten times higher in 1 (2%), by 300,000 times, and over ten times lower in 2.", "DFT refines only the potential's lowest saddle for a stage, unless that fails. "], "molecules": {"Pt(CH3)2(cod)": {"spin": "singlet", "reacting_bonds": ["C–H 1.11 Å, order 0.94"], "charges_e": ["Pt +0.36", "C -0.07"], "dipole_D": 3.82, "symmetry_number": 2}, "NH2": {"spin": "doublet", "dipole_D": 1.95, "symmetry_number": 2}, "Pt(cyclo[CH2CH2CHCHCH2CHCHCH])(CH3)2": {"spin": "doublet", "charges_e": ["Pt +0.35"], "dipole_D": 3.62, "symmetry_number": 1}, "NH3": {"spin": "singlet", "reacting_bonds": ["N–H 1.01 Å, order 1.00"], "charges_e": ["N -0.33"], "dipole_D": 1.7, "symmetry_number": 3}}, "reaction_enthalpy_at_298_K_kJ_mol": {"ωB97M-V": -73.3, "PW6B95-D3(BJ)": -81.0, "PBE0-D3(BJ)": -76.5, "r²SCAN-D4": -79.5, "range": "7.7 kJ/mol, 10% of their mean size", "signs": "agree"}, "of_which_zero_point_kJ_mol": 2.8, "reaction_entropy_at_298_K_J_mol_K": 13.7, "ωB97M-V_reaction_free_energy_at_1_bar_kJ_mol": {"100 °C": -78.4, "200 °C": -79.7, "300 °C": -81.1, "400 °C": -82.6}, "paths": [{"whole_spin": "doublet", "tries": 208, "path": "The lowest found. A lower one may exist.", "stages": [{"saddle_between": "the reactants' complex and the products' complex, by descents on the potential, whose saddle is like this one", "imaginary_mode_cm-1": "1563i", "enthalpy_over_the_free_reactants_at_298_K_kJ_mol": {"ωB97M-V": 17.5, "PW6B95-D3(BJ)": 6.2, "PBE0-D3(BJ)": -0.2, "r²SCAN-D4": -9.0, "range": "26.5 kJ/mol, 322% of their mean size", "signs": "differ"}, "of_which_zero_point_kJ_mol": -3.3, "entropy_at_298_K_J_mol_K": -131.4, "parting": ["C–H 1.25 Å, order 0.59"], "forming": ["N–H 1.36 Å, order 0.46"], "charge_on_the_first_reactants_atoms_e": 0.06, "spin_on_them": 0.42, "structure_Å": "Pt 0.00 0.00 0.00; C 1.22 0.38 -1.61; H 2.29 0.21 -1.39; H 1.11 1.42 -1.98; H 0.94 -0.28 -2.45; C -1.45 1.04 -1.02; H -1.47 0.79 -2.09; H -2.46 0.87 -0.61; H -1.24 2.12 -0.95; C -1.41 -0.97 1.44; H -2.34 -1.04 0.86; C -1.07 0.28 1.92; H -1.76 1.10 1.71; C -0.02 0.58 2.97; H -0.45 0.47 3.98; H 0.25 1.65 2.86; C 1.26 -0.26 2.84; H 1.15 -1.23 3.36; H 2.08 0.26 3.35; C 1.67 -0.51 1.39; H 2.51 0.08 1.01; C 1.32 -1.65 0.67; H 1.91 -1.90 -0.21; C 0.42 -2.73 1.17; H 1.08 -3.38 2.02; H 0.19 -3.45 0.37; C -0.83 -2.29 1.94; H -0.62 -2.22 3.01; H -1.60 -3.07 1.84; N 1.81 -4.03 2.97; H 2.72 -3.99 2.49; H 1.49 -4.99 2.78"}], "lowest_complexes_found": [{"what": "the reactants' complex", "enthalpy_over_the_free_reactants_at_298_K_kJ_mol": {"ωB97M-V": -34.0, "PW6B95-D3(BJ)": -33.7, "PBE0-D3(BJ)": -34.0, "r²SCAN-D4": -43.8, "range": "10.1 kJ/mol, 28% of their mean size", "signs": "agree"}, "entropy_at_298_K_J_mol_K": -141.9, "parting": ["C–H 1.10 Å, order 0.92"], "forming": ["N–H 2.56 Å, order 0.00"], "other_bonds_between_the_two": ["Pt–N 2.23 Å, order 0.71"], "charge_on_the_first_reactants_atoms_e": 0.18, "spin_on_them": 0.56}]}], "rates": {"°C": [100, 200, 300, 400], "log10_rate_constant_cm3_per_molecule_and_s": {"ωB97M-V": [-15.2, -14.8, -14.5, -14.2], "PW6B95-D3(BJ)": [-13.8, -13.7, -13.5, -13.4], "PBE0-D3(BJ)": [-13.3, -13.2, -13.1, -13.1], "r²SCAN-D4": [-12.1, -12.3, -12.4, -12.4], "range": [3.1, 2.5, 2.1, 1.8]}, "ωB97M-V_log10_chance_per_collision": [-6.0, -5.6, -5.3, -5.1], "ωB97M-V_limited_at_300_°C_by": "a saddle", "ωB97M-V_tunnelling_factor_at_the_highest_saddle": [4.2, 2.5, 1.9, 1.6]}, "run_times": ["search over shapes, conformers and spins, with the learned potential OrbMol-v2, 2 runs (28 to 29 atoms): 116 to 180 s each on 16 vCPUs (AMD EPYC).", "ωB97X-D3(BJ) relaxations and vibrations, and single points in four functionals, in PySCF, 2 runs (28 to 29 atoms): 2,460 to 5,615 s each on 8 vCPUs (AMD EPYC).", "search over shapes, conformers and spins, with the learned potential OrbMol-v2, 2 runs (3 to 4 atoms): 9 to 12 s each on 4 vCPUs (AMD EPYC).", "ωB97X-D3(BJ) relaxations and vibrations, and single points in four functionals, in PySCF, 2 runs (3 to 4 atoms): 12 to 16 s each on 4 vCPUs (AMD EPYC).", "search for a reaction's path, with the learned potential OrbMol-v2, 2 runs (32 atoms): 2,017 to 2,435 s each on 16 vCPUs (AMD EPYC).", "ωB97X-D3(BJ) saddle search and vibrations, and single points in four functionals, in PySCF (32 atoms): 5,436 s on 16 vCPUs (AMD EPYC).", "ωB97X-D3(BJ) relaxation of a complex, its vibrations, and single points in four functionals, in PySCF (32 atoms): 4,120 s on 16 vCPUs (AMD EPYC)."]}